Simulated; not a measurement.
{"subject": "Segregation of W to the Σ9 (114)[1-10] symmetric tilt boundary of Mo (bcc)", "series": ["Guests at the Σ9 (114)[1-10] symmetric tilt boundary of Mo (bcc), in which the guest changes", "W at the grain boundaries of Mo (bcc), in which the boundary changes", "W at the Σ9 (114)[1-10] symmetric tilt boundary of bcc metals, in which the host changes"], "method": "Plane-wave PAW r²SCAN, at a cutoff of 450 eV, with no spin–orbit coupling, zero-point energy or entropy. The periodic cell has 144 sites and one guest for every 0.84 nm² of the boundary, 8.9 Å from its images. Its size is fixed, and its second boundary, whose atoms are held, is 13.6 Å away. The learned potential PET-MAD proposed forms at the boundary from 25 starts. r²SCAN relaxed 10 of those forms, mostly the likeliest to be lowest. The perfect crystal, in a cell of 128 sites, was searched likewise. The starts had the guest both on sites and in holes, and an atom that it replaces goes to the perfect crystal. A guest beside a vacancy wasn't tried, and a large one may lie lower there. Relaxations ran to 0.015 eV/Å, looser than the program's default, on 5 k-points with a Gaussian smearing of 0.25 eV. Each energy is a single point on 24 k-points, at a smearing of 0.15 eV, with a search for lower electronic states, extrapolated to no smearing. In those the program solves a few k-points and interpolates to the rest, which isn't its default, and the search's trials take a coarser mesh. The other cells' meshes are about as dense. The other methods are such single points on r²SCAN's lowest structures, scaled to their own volume of Mo: PBEsol (330 eV, lengths × 0.9932) and RPBE (330 eV, lengths × 1.008). Neighbours are an element's atoms up to 1.25 times as far as its nearest. A segregation energy is a form's energy less that of the guest's lowest form in the perfect crystal, so a negative one means that the boundary binds it. Whether the guest would dissolve or precipitate isn't tested.", "known_errors": "In our tests on 14 cases in metals, twice the area moved the lowest segregation energy by 0.04 eV on average (6% of the mean size, and at most 0.20 eV), and the change in the work of separation by 0.05 eV on average (5% of the mean size, and at most 0.39 eV). Harder searches on other potentials found a form over 0.05 eV lower, in the bulk or at the boundary, in none of 40 random cases, and on the faces in 1 of 40.", "lab_check": "This sort missed its lab check, of segregation energies in metals. Differences between guests' enthalpies in one metal were off by 0.43 eV, or 139% of their measured size. The median of three of our higher-energy boundaries stood for a polycrystal. Ours is the lowest site's energy at 0 K, while a measurement is made hot, and averages over many sites.", "clean_boundary": {"method": "r²SCAN", "crystal": "bcc", "sigma": 9, "disorientation_deg": 38.94, "energy_J_m2": 2.092, "excess_volume_A": 0.28, "work_of_separation_J_m2": 4.62, "roomiest_hole_radius_A": 2.16, "roomiest_hole_radius_in_the_bulk_A": 1.76, "repeat_in_coincidence_cells": 1, "found_by": "A search of 4,079 trials on interatomic potentials, ranked by the learned PET-MAD, varied the grains' slide, the boundary's number of atoms and its repeat, at the crystal's composition. r²SCAN relaxed the lowest candidates, and this is the lowest of those that ended soundly, or the simplest that ties with it."}, "in_the_perfect_crystal": [{"form": "in place of Mo", "r²SCAN": {"site_without_the_guest": {"neighbours": "14 Mo at a mean 2.91 Å", "Voronoi_volume_A3": 15.6}, "guest_to_neighbours_A": {"Mo": [2.73, 2.73, 2.73, 2.73, 2.73, 2.73, 2.73, 2.73, 3.15, 3.15, 3.15, 3.15, 3.15, 3.15]}, "guest_Voronoi_volume_A3": 15.7, "largest_move_of_the_host_A": 0.0, "guest_Bader_charge_e": -0.18}}], "at_the_boundary": [{"form": "in place of Mo, 2.9 Å from the plane", "such_places_per_nm2": 4.75, "r²SCAN": {"site_without_the_guest": {"neighbours": "14 Mo at a mean 2.91 Å", "Voronoi_volume_A3": 15.7}, "guest_to_neighbours_A": {"Mo": [2.69, 2.69, 2.7, 2.72, 2.74, 2.74, 2.79, 2.96, 2.98, 3.11, 3.11, 3.13, 3.16, 3.16]}, "guest_Voronoi_volume_A3": 15.7, "largest_move_of_the_host_A": 0.03, "guest_Bader_charge_e": -0.12, "segregation_energy_eV": 0.01}}, {"form": "in place of Mo, 3.4 Å from the plane", "such_places_per_nm2": 4.75, "r²SCAN": {"site_without_the_guest": {"neighbours": "13 Mo at a mean 2.88 Å", "Voronoi_volume_A3": 15.8}, "guest_to_neighbours_A": {"Mo": [2.64, 2.7, 2.71, 2.71, 2.74, 2.74, 2.74, 2.77, 3.14, 3.14, 3.14, 3.16, 3.16]}, "guest_Voronoi_volume_A3": 15.8, "largest_move_of_the_host_A": 0.01, "guest_Bader_charge_e": -0.19, "segregation_energy_eV": 0.01}}, {"form": "in place of Mo, 2.6 Å from the plane", "such_places_per_nm2": 4.75, "r²SCAN": {"site_without_the_guest": {"neighbours": "14 Mo at a mean 2.93 Å", "Voronoi_volume_A3": 16.1}, "guest_to_neighbours_A": {"Mo": [2.68, 2.68, 2.7, 2.73, 2.74, 2.74, 2.78, 2.95, 3.09, 3.09, 3.15, 3.16, 3.16, 3.26]}, "guest_Voronoi_volume_A3": 16.1, "largest_move_of_the_host_A": 0.05, "guest_Bader_charge_e": -0.1, "segregation_energy_eV": 0.02}}, {"form": "in place of Mo, 3.6 Å from the plane", "such_places_per_nm2": 4.75, "r²SCAN": {"site_without_the_guest": {"neighbours": "13 Mo at a mean 2.89 Å", "Voronoi_volume_A3": 15.7}, "guest_to_neighbours_A": {"Mo": [2.65, 2.7, 2.73, 2.73, 2.73, 2.74, 2.75, 2.77, 3.14, 3.14, 3.15, 3.16, 3.16]}, "guest_Voronoi_volume_A3": 15.7, "largest_move_of_the_host_A": 0.01, "guest_Bader_charge_e": -0.18, "segregation_energy_eV": 0.03}}, {"form": "in place of Mo, 2.1 Å from the plane", "such_places_per_nm2": 4.75, "r²SCAN": {"site_without_the_guest": {"neighbours": "13 Mo at a mean 2.90 Å", "Voronoi_volume_A3": 16.2}, "guest_to_neighbours_A": {"Mo": [2.62, 2.65, 2.72, 2.73, 2.73, 2.79, 2.85, 2.85, 3.12, 3.12, 3.16, 3.16, 3.16]}, "guest_Voronoi_volume_A3": 16.1, "largest_move_of_the_host_A": 0.04, "guest_Bader_charge_e": -0.18, "segregation_energy_eV": 0.05}}, {"form": "in place of Mo, on the plane (the tightest site)", "such_places_per_nm2": 4.75, "r²SCAN": {"site_without_the_guest": {"neighbours": "11 Mo at a mean 2.78 Å", "Voronoi_volume_A3": 15.1}, "guest_to_neighbours_A": {"Mo": [2.56, 2.61, 2.64, 2.68, 2.68, 2.68, 2.68, 2.96, 2.97, 3.05, 3.06]}, "guest_Voronoi_volume_A3": 15.1, "largest_move_of_the_host_A": 0.02, "guest_Bader_charge_e": -0.38, "segregation_energy_eV": 0.06}}, {"form": "in place of Mo, 0.3 Å from the plane (the roomiest site)", "such_places_per_nm2": 4.75, "r²SCAN": {"site_without_the_guest": {"neighbours": "12 Mo at a mean 3.05 Å", "Voronoi_volume_A3": 19.3}, "guest_to_neighbours_A": {"Mo": [2.67, 2.86, 2.91, 2.91, 3.04, 3.05, 3.06, 3.11, 3.17, 3.17, 3.27, 3.29, 3.3]}, "guest_Voronoi_volume_A3": 19.3, "largest_move_of_the_host_A": 0.02, "guest_Bader_charge_e": 0.08, "segregation_energy_eV": 0.19}}], "lowest_form": {"segregation_energy_eV": {"r²SCAN": 0.01, "PBEsol": 0.01, "RPBE": 0.01}, "agreement": "In r²SCAN, PBEsol and RPBE the value is within 0.05 eV of zero."}, "cohesion": {"method": "The cell is parted at the weakest cut that was found for the clean boundary (others may be as weak) by 13 Å of vacuum, with a dipole correction, and relaxed. The change in the work of separation is the guest's energy on the faces less that in its lowest form at the boundary (Rice and Wang's measure), so a positive one strengthens it and a negative one embrittles it. This is ideal brittle parting, with no plasticity, and it matters only as far as the guest gathers there. r²SCAN relaxed 3 of the potential's forms on the faces.", "lab_check": "This sort passed its lab check, of the sign of a guest's effect on cohesion in metals. Most of those measurements are loose, and the size of the change is unchecked.", "with_the_guest_in_its_lowest_form_on_or_just_under_either_face": {"form": "in place of Mo, 1.9 Å beneath the outermost plane of a face", "r²SCAN": {"site_without_the_guest": {"neighbours": "13 Mo at a mean 2.88 Å", "Voronoi_volume_A3": 15.8}, "guest_to_neighbours_A": {"Mo": [2.57, 2.66, 2.67, 2.73, 2.77, 2.77, 2.78, 2.79, 3.13, 3.13, 3.15, 3.15, 3.18]}, "guest_Voronoi_volume_A3": 15.8, "largest_move_of_the_host_A": 0.02, "guest_Bader_charge_e": -0.08, "change_in_work_function_eV": -0.01, "segregation_energy_eV": -0.01}, "change_in_work_of_separation_eV_per_guest": {"r²SCAN": -0.03, "PBEsol": -0.03, "RPBE": -0.02}, "at_this_coverage": {"r²SCAN": {"J_m2": -0.01, "percent_of_the_clean_work": -0.1}}, "agreement": "In r²SCAN, PBEsol and RPBE the value is within 0.05 eV of zero."}, "with_the_guest_left_where_that_cut_finds_it": "That cut misses the guest, which stays 2.8 Å under a face."}, "structure": {"about": "The lowest form at the boundary, relaxed in r²SCAN, in Å, from the guest outwards. The boundary is normal to z.", "cell": [[8.912, 0.0, 0.0], [0.0, 9.452, 0.0], [0.0, 0.0, 27.294]], "atoms": "W 0.00 0.00 0.00; Mo -2.24 -0.53 -1.39; Mo 2.24 -0.53 -1.39; Mo 0.00 2.61 0.71; Mo 0.00 -1.60 2.20; Mo -2.23 0.53 1.50; Mo 2.23 0.53 1.50; Mo 0.00 -2.68 -0.76; Mo 0.00 -1.04 -2.77; Mo 0.00 1.59 -2.52; Mo 2.23 2.04 -0.76; Mo -2.23 2.04 -0.76; Mo 0.00 1.03 2.96; Mo -2.23 -2.13 0.70; Mo 2.23 -2.13 0.70; Mo 0.00 4.20 -1.39; Mo -2.23 3.13 2.20; Mo 2.23 3.13 2.20; Mo -2.23 -1.08 3.68; Mo 2.23 -1.08 3.68; Mo 0.00 -4.20 1.50; Mo -4.46 0.00 0.01; Mo 2.23 -3.14 -2.56; Mo -2.23 -3.14 -2.56; Mo -2.22 -0.42 -4.12; Mo 2.23 -0.42 -4.12; Mo -2.23 3.68 -2.78; Mo 2.23 3.68 -2.78; Mo 0.00 3.65 3.68; Mo 0.00 -0.55 5.18; Mo -4.46 2.60 0.70; Mo -4.45 -1.59 2.20; Mo -2.23 4.73 0.01; Mo 2.23 4.73 0.01; Mo -2.23 -3.69 2.96; Mo 2.23 -3.69 2.96; Mo -2.23 1.57 4.47; Mo 2.23 1.57 4.47; Mo -4.46 -2.69 -0.76; Mo -4.45 -1.05 -2.78; Mo 4.45 1.59 -2.56; Mo -4.45 1.03 2.96; Mo 0.00 -2.59 -4.79; Mo 0.00 -3.16 4.47; Mo 0.00 0.11 -5.50; Mo -2.23 2.13 -4.80; Mo 2.23 2.13 -4.80; Mo 0.00 4.30 -4.12; Mo -4.46 4.20 -1.39; Mo 0.00 2.08 5.93; Mo -4.45 -4.20 1.50; Mo 0.00 2.71 -6.22; Mo -4.45 3.65 3.67; Mo -4.45 -0.55 5.18; Mo -2.23 -2.65 5.93; Mo 2.23 -2.65 5.93; Mo -2.23 -2.02 -6.21; Mo 2.23 -2.02 -6.21; Mo -2.23 -0.04 6.65; Mo 2.23 -0.04 6.65; Mo -2.23 4.18 5.17; Mo 2.23 4.18 5.17; Mo -4.45 -2.59 -4.80; Mo -4.45 -3.16 4.47; Mo -4.45 0.10 -5.50; Mo -2.23 0.64 -7.00; Mo 2.23 0.64 -7.00; Mo -4.45 4.31 -4.12; Mo -2.22 -4.62 -5.50; Mo 2.23 -4.62 -5.50; Mo -4.45 2.08 5.93; Mo 0.00 -2.11 7.43; Mo 0.00 -1.48 -7.72; Mo 0.00 -4.09 -7.00; Mo -4.45 2.71 -6.21; Mo 0.00 4.68 6.65; Mo 0.00 0.49 8.15; Mo -2.23 2.62 7.43; Mo 2.23 2.62 7.43; Mo 0.00 1.15 -8.47; Mo -2.23 3.25 -7.72; Mo 2.23 3.25 -7.72; Mo -4.45 -2.11 7.43; Mo -4.45 -1.48 -7.72; Mo -4.45 -4.09 -7.00; Mo -2.23 -1.54 8.85; Mo 2.23 -1.54 8.85; Mo -4.45 4.68 6.65; Mo -4.45 0.49 8.15; Mo 0.00 3.19 8.85; Mo -2.23 -4.23 8.14; Mo 2.23 -4.23 8.14; Mo -2.23 -3.58 -8.47; Mo 2.23 -3.58 -8.47; Mo -2.23 -0.97 -9.18; Mo 2.23 -0.97 -9.18; Mo -4.45 1.15 -8.47; Mo -2.23 1.01 9.53; Mo 2.23 1.01 9.53; Mo 0.00 3.76 -9.18; Mo 0.00 -3.71 9.53; Mo -2.23 1.68 -9.97; Mo 2.23 1.68 -9.97; Mo -4.45 3.19 8.85; Mo 0.00 -3.05 -9.97; Mo 0.00 -0.43 -10.69; Mo -4.45 3.76 -9.18; Mo 0.00 1.64 10.87; Mo 0.00 -0.99 11.09; Mo -4.45 -3.71 9.53; Mo -4.45 -3.05 -9.97; Mo -2.23 -3.09 10.87; Mo 2.23 -3.09 10.87; Mo -4.45 -0.43 -10.69; Mo 0.00 2.20 -11.45; Mo -2.22 4.29 -10.69; Mo 2.23 4.29 -10.69; Mo -4.45 1.64 10.87; Mo -2.23 3.73 11.09; Mo 2.23 3.73 11.09; Mo -2.22 -2.53 -11.45; Mo 2.23 -2.53 -11.45; Mo -4.45 -0.99 11.09; Mo -2.23 0.07 -12.15; Mo 2.23 0.07 -12.15; Mo -4.45 2.20 -11.45; Mo -2.23 1.13 12.26; Mo 2.23 1.13 12.26; Mo 0.00 -3.60 12.26; Mo 0.00 -4.66 -12.15; Mo 0.00 -2.00 -12.94; Mo -2.23 -1.44 12.88; Mo 2.23 -1.44 12.88; Mo 0.00 3.29 12.88; Mo -2.22 2.73 -12.94; Mo 2.23 2.73 -12.94; Mo -4.45 -3.60 12.26; Mo 0.00 0.60 -13.64; Mo -4.45 -4.66 -12.15; Mo -4.45 -2.00 -12.94; Mo -4.45 3.29 12.88; Mo -4.45 0.60 -13.64; Mo -2.22 -4.13 -13.64; Mo 2.23 -4.13 -13.64"}, "run_times": ["relaxations with the learned potential PET-MAD, which propose the guest's sites, 3 runs (128 to 144 atoms): 66 to 237 s each on 16 vCPUs (AMD EPYC, Intel Xeon).", "r²SCAN relaxation, 16 runs (128 to 144 atoms): 177 to 1,000 s each on 8 vCPUs (AMD EPYC).", "r²SCAN single point, with a search for lower electronic states, in the DFT code (128 atoms): 340 s on 16 vCPUs (AMD EPYC).", "r²SCAN single point, with a search for lower electronic states, in the DFT code, 9 runs (128 to 144 atoms): 34 to 89 s each on one H200.", "PBEsol stresses of the perfect crystal, for its lattice, in the DFT code (1 atoms): 5 s on 16 vCPUs (AMD EPYC).", "PBEsol single point, with a search for lower electronic states, in the DFT code, 6 runs (128 to 144 atoms): 21 to 38 s each on one H200.", "RPBE stresses of the perfect crystal, for its lattice, in the DFT code (1 atoms): 4 s on 16 vCPUs (AMD EPYC).", "RPBE single point, with a search for lower electronic states, in the DFT code, 5 runs (128 to 144 atoms): 20 to 40 s each on one H200.", "RPBE single point, with a search for lower electronic states, in the DFT code, 2 runs (128 to 144 atoms): 17 to 40 s each on one H100.", "r²SCAN single point, with a search for lower electronic states, in the DFT code, 3 runs (144 atoms): 53 to 101 s each on one H100.", "r²SCAN relaxation, 4 runs (144 atoms): 19 to 22 s each on one H200.", "r²SCAN relaxation (144 atoms): 23 s on one H100.", "PBEsol single point, with a search for lower electronic states, in the DFT code (144 atoms): 46 s on one H100."]}